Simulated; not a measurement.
{"formula": "CaRh2Ga", "space_group": "P6_3/mmc", "property": "plasma frequency and Fermi velocity", "method": {"name": "r²SCAN", "program": "The DFT code and BoltzTraP2 26.3.1", "known_error": "In our tests on 28 metals, its plasma frequencies missed the measured ones by 13% in the median and were mostly too high, most of all in the magnets Fe and FeSn, at 1.7 and 2.6 times the measured."}, "notes": ["BoltzTraP2 interpolated the bands from 14400 irreducible k-points. The sums over the Fermi surface are at 300 K, without spin–orbit coupling. The plasma frequency is Drude's, unscreened. All electrons are taken to have one mean free path λ, which isn't calculated. Correlations that make electrons heavier are left out."], "values": {"plasma_frequency_eV": 3.32, "rms_fermi_velocity_1e5_m_per_s": 4.12, "resistivity_times_mean_free_path_1e-16_ohm_m2": 20.0, "lowest_plasma_frequency_eV": 2.73, "highest_plasma_frequency_eV": 4.25, "resistivity_times_mean_free_path_along_best_axis_1e-16_ohm_m2": 13.2, "resistivity_times_mean_free_path_along_worst_axis_1e-16_ohm_m2": 26.9}, "structure": {"cell": {"a": 5.533, "c": 15.703}, "sites": [["Ca", "2c", "1/3", "2/3", 0.25], ["Ca", "4f", "1/3", "2/3", 0.0414], ["Rh", "12k", 0.1674, 0.3348, 0.6277], ["Ga", "2a", 0, 0, 0], ["Ga", "2b", 0, 0, 0.25], ["Ga", "2d", "1/3", "2/3", 0.75]], "relaxed_in": "r²SCAN", "starting_structure": "a guess, made by putting other elements into another crystal's structure, and relaxing or resizing it with learned potentials"}, "ground_state": {"method": "r²SCAN", "program": "dft", "energy_above_hull_meV_per_atom": 0, "magnetic_order": "none"}, "notes_on_the_results": {"notes": ["The plasma frequency is 2.73 eV in the ab plane and 4.25 along c, with a root mean square of 3.32. On their own k-mesh, these sums have 0.43 states per eV and atom at the Fermi level.", "The resistivity times λ is 26.9 × 10⁻¹⁶ Ω m² in the ab plane and 13.2 along c, with a harmonic mean of 20.0."]}, "run_times": {"this_property": ["r²SCAN single point with band energies, 48 runs (24 atoms, 147 k-points): from 12 s (bands at 24 k-points) to 3.5 min (bands at 320 k-points) on 16 vCPUs, summing to 64 min.", "BoltzTraP2, band interpolation and Boltzmann transport, 6 runs (24 atoms): from 4 s (13 bands, 24 irreducible k-points) to 41 s (14 bands, 1,872 irreducible k-points) on 4 vCPUs (AMD EPYC), summing to 70 s.", "BoltzTraP2, band interpolation and Boltzmann transport, 2 runs (24 atoms, 14 bands): 3.4 min (5,304 irreducible k-points) and 25 min (14,400 irreducible k-points) on 32 vCPUs (AMD EPYC).", "Together these used 32 vCPU-hours."]}}